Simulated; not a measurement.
{"series": "The 180° wall on (010), with the tetragonal pattern kept and the polar layers in register, moving so that each oxygen stays within its own tetrahedron of cations, with Ti in place of a cation, neutral, at (0, 0, 0) of the non-polar parent's cell, in a supercell of 216 sites", "what_changes": "the crystal", "about": "These values are gathered from the members' own records, and the series may have further members that aren't given here. A pair of members is compared in the methods that have both. The methods disagree on it if two put it in opposite orders, each by more than any stated margin, and it's otherwise too close to tell if one is within that margin. Signs are counted likewise. A percentage is null where the mean size is within the margin. Agreement between methods doesn't show that they're right.", "quantities": [{"quantity": "the defect's binding energy to the wall, in eV", "methods_and_checks": ["Plane-wave PAW DFT at 0 K in the DFT code. The structures are r²SCAN+rVV10's, and the other methods are single points on those, scaled to their own lattices. No measured binding energy was found. In cells of 1.5 to 2.25 times the area, those of 54 cases in wurtzites changed on average by 7% of their mean size (one more took another form), three in PbTiO₃ by 27% and nine in HfO₂ by 23%."], "members": [{"member": "HfO₂", "r²SCAN+rVV10": 0.267, "r²SCAN": 0.316, "PBEsol": 0.256, "LDA": 0.185, "HSE06": 0.372}, {"member": "Hf₀.₅Zr₀.₅O₂ (ordered, in planes that alternate along c)", "r²SCAN+rVV10": 0.212, "r²SCAN": 0.246, "PBEsol": 0.19, "LDA": 0.142, "HSE06": 0.291}], "agreement": {"margin": 0.02, "all methods": {"on_each_member's_sign": {"agree": 2, "disagree": 0}, "on_each_pair's_order": {"agree": 1, "disagree": 0}}, "r²SCAN against r²SCAN+rVV10": {"on_each_member's_sign": {"agree": 2, "disagree": 0}, "on_each_pair's_order": {"agree": 1, "disagree": 0}, "mean_difference": 0.0415, "mean_absolute_difference_as_percent_of_the_mean_size": 17.3, "mean_absolute_difference_in_changes_between_members_as_percent_of_their_mean_size": 27.3}, "PBEsol against r²SCAN+rVV10": {"on_each_member's_sign": {"agree": 2, "disagree": 0}, "on_each_pair's_order": {"agree": 1, "disagree": 0}, "mean_difference": -0.0165, "mean_absolute_difference_as_percent_of_the_mean_size": 6.9, "mean_absolute_difference_in_changes_between_members_as_percent_of_their_mean_size": 20.0}, "LDA against r²SCAN+rVV10": {"on_each_member's_sign": {"agree": 2, "disagree": 0}, "on_each_pair's_order": {"agree": 1, "disagree": 0}, "mean_difference": -0.076, "mean_absolute_difference_as_percent_of_the_mean_size": 31.7, "mean_absolute_difference_in_changes_between_members_as_percent_of_their_mean_size": 21.8}, "HSE06 against r²SCAN+rVV10": {"on_each_member's_sign": {"agree": 2, "disagree": 0}, "on_each_pair's_order": {"agree": 1, "disagree": 0}, "mean_difference": 0.092, "mean_absolute_difference_as_percent_of_the_mean_size": 38.4, "mean_absolute_difference_in_changes_between_members_as_percent_of_their_mean_size": 47.3}}}, {"quantity": "the barrier of the step through the defect, as the mean of its two directions, less the clean wall's, in eV", "methods_and_checks": ["Plane-wave PAW DFT at 0 K in the DFT code. The structures are r²SCAN+rVV10's, and the other methods are single points on those, scaled to their own lattices. These barriers are for a periodic cell, and none has been checked against a measurement. In AlN eight defects' effects on one changed by 100% of their mean size, on average, in a cell of twice the area."], "members": [{"member": "HfO₂", "note": "The LDA's value may leave out a well halfway through the step.", "r²SCAN+rVV10": 0.038, "r²SCAN": 0.032, "PBEsol": 0.044, "LDA": 0.057, "HSE06": 0.046}, {"member": "Hf₀.₅Zr₀.₅O₂ (ordered, in planes that alternate along c)", "note": "The LDA's value may leave out a well halfway through the step.", "r²SCAN+rVV10": -0.01, "r²SCAN": -0.023, "PBEsol": 0.002, "LDA": 0.02, "HSE06": -0.001}], "agreement": {"margin": 0.02, "all methods": {"on_each_member's_sign": {"agree": 1, "disagree": 0, "too_close_to_tell": 1}, "on_each_pair's_order": {"agree": 1, "disagree": 0}}, "r²SCAN against r²SCAN+rVV10": {"on_each_member's_sign": {"agree": 1, "disagree": 0, "too_close_to_tell": 1}, "on_each_pair's_order": {"agree": 1, "disagree": 0}, "mean_difference": -0.0095, "mean_absolute_difference_as_percent_of_the_mean_size": 39.6, "mean_absolute_difference_in_changes_between_members_as_percent_of_their_mean_size": 14.6}, "PBEsol against r²SCAN+rVV10": {"on_each_member's_sign": {"agree": 1, "disagree": 0, "too_close_to_tell": 1}, "on_each_pair's_order": {"agree": 1, "disagree": 0}, "mean_difference": 0.009, "mean_absolute_difference_as_percent_of_the_mean_size": 37.5, "mean_absolute_difference_in_changes_between_members_as_percent_of_their_mean_size": 12.5}, "LDA against r²SCAN+rVV10": {"on_each_member's_sign": {"agree": 1, "disagree": 0, "too_close_to_tell": 1}, "on_each_pair's_order": {"agree": 1, "disagree": 0}, "mean_difference": 0.0245, "mean_absolute_difference_as_percent_of_the_mean_size": 102.1, "mean_absolute_difference_in_changes_between_members_as_percent_of_their_mean_size": 22.9}, "HSE06 against r²SCAN+rVV10": {"on_each_member's_sign": {"agree": 1, "disagree": 0, "too_close_to_tell": 1}, "on_each_pair's_order": {"agree": 1, "disagree": 0}, "mean_difference": 0.0085, "mean_absolute_difference_as_percent_of_the_mean_size": 35.4, "mean_absolute_difference_in_changes_between_members_as_percent_of_their_mean_size": 2.1}}}, {"quantity": "the highest climb to pass the defect, in the harder direction, less the clean wall's barrier, in eV", "methods_and_checks": ["Plane-wave PAW DFT at 0 K in the DFT code. The structures are r²SCAN+rVV10's, and the other methods are single points on those, scaled to their own lattices. These barriers are for a periodic cell, and none has been checked against a measurement. In AlN eight defects' effects on one changed by 100% of their mean size, on average, in a cell of twice the area."], "members": [{"member": "HfO₂", "note": "The LDA's value may leave out a well halfway through the step.", "r²SCAN+rVV10": 0.267, "r²SCAN": 0.317, "PBEsol": 0.257, "LDA": 0.187, "HSE06": 0.373}, {"member": "Hf₀.₅Zr₀.₅O₂ (ordered, in planes that alternate along c)", "note": "The LDA's value may leave out a well halfway through the step.", "r²SCAN+rVV10": 0.213, "r²SCAN": 0.247, "PBEsol": 0.191, "LDA": 0.143, "HSE06": 0.293}], "agreement": {"margin": 0.02, "all methods": {"on_each_member's_sign": {"agree": 2, "disagree": 0}, "on_each_pair's_order": {"agree": 1, "disagree": 0}}, "r²SCAN against r²SCAN+rVV10": {"on_each_member's_sign": {"agree": 2, "disagree": 0}, "on_each_pair's_order": {"agree": 1, "disagree": 0}, "mean_difference": 0.042, "mean_absolute_difference_as_percent_of_the_mean_size": 17.5, "mean_absolute_difference_in_changes_between_members_as_percent_of_their_mean_size": 29.6}, "PBEsol against r²SCAN+rVV10": {"on_each_member's_sign": {"agree": 2, "disagree": 0}, "on_each_pair's_order": {"agree": 1, "disagree": 0}, "mean_difference": -0.016, "mean_absolute_difference_as_percent_of_the_mean_size": 6.7, "mean_absolute_difference_in_changes_between_members_as_percent_of_their_mean_size": 22.2}, "LDA against r²SCAN+rVV10": {"on_each_member's_sign": {"agree": 2, "disagree": 0}, "on_each_pair's_order": {"agree": 1, "disagree": 0}, "mean_difference": -0.075, "mean_absolute_difference_as_percent_of_the_mean_size": 31.3, "mean_absolute_difference_in_changes_between_members_as_percent_of_their_mean_size": 18.5}, "HSE06 against r²SCAN+rVV10": {"on_each_member's_sign": {"agree": 2, "disagree": 0}, "on_each_pair's_order": {"agree": 1, "disagree": 0}, "mean_difference": 0.093, "mean_absolute_difference_as_percent_of_the_mean_size": 38.8, "mean_absolute_difference_in_changes_between_members_as_percent_of_their_mean_size": 48.1}}}]}